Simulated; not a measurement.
{"formula": "TlCmS2", "space_group": "R-3m", "property": "a calculation that gave no result", "of": {"calculation": "magnetocrystalline anisotropy", "settings": {"functional": "r2SCAN", "self-consistent": true}}, "method": {"name": "magnetocrystalline anisotropy, for the crystal as relaxed in r²SCAN+rVV10", "program": "dft"}, "notes": ["The remaining notes are on the crystal's structure and ground state.", "Nearly all the compounds of Cm from which the hull is built are copies of like elements' compounds, so a missing competing phase is likelier than usual.", "A non-collinear magnetic order, of which none was calculated, may be lower.", "The gap in r²SCAN+rVV10 is typically 20 to 30% too narrow, by our tests.", "With spin–orbit coupling a gap in r²SCAN+rVV10 is usually too narrow, so it needn't be nearer the real one than the gap without.", "r²SCAN+rVV10 can choose the wrong magnetic order, or give one to a crystal that really has none."], "caution": "The crystal's structure or ground state is in some doubt; see the notes after the results.", "structure": {"cell": {"a": 4.078, "c": 22.317}, "sites": [["Tl", "3a", 0, 0, 0], ["Cm", "3b", 0, 0, 0.5], ["S", "6c", 0, 0, 0.2345]], "relaxed_in": "r²SCAN+rVV10", "starting_structure": "a guess, made by putting other elements into another crystal's structure, with its cell estimated from like compounds, by learned potentials and a fit to DFT's volumes"}, "ground_state": {"method": "r²SCAN+rVV10", "program": "dft", "energy_above_hull_meV_per_atom": 0, "magnetic_order": "antiferromagnetic"}, "notes_on_the_results": {"notes": ["The anisotropy is not settled, since second variation fails for a 5f shell, and self-consistent runs alone aren't made for an order of so low a symmetry. The finest k-mesh has 48 points, with 123 empty bands and a smearing of 0.05 eV.", "The remaining notes are on the crystal's structure and ground state.", "In rougher runs, whose k-points may differ, another magnetic order lies only 0.8 meV per Cm above the one that is given, and has a gap in r²SCAN+rVV10 that is about 0.4 eV wider."]}, "run_times": {"this_calculation": ["r²SCAN single point with force-theorem magnetic anisotropy (8 atoms, 48 k-points, spin-polarised): 23 s on 4 vCPUs (AMD EPYC).", "pymatgen, Ewald sums of magnetic dipoles: 1 s on 4 vCPUs (AMD EPYC).", "Together these used 96 vCPU-seconds."]}}